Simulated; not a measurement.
{"series": "Ar in conducting nitrides, at vacancies", "what_changes": "the host", "about": "These values are gathered from the members' own records, and the series may have further members that aren't given here. A pair of members is compared in the methods that have both. The methods disagree on it if two put it in opposite orders, each by more than any stated margin, and it's otherwise too close to tell if one is within that margin. Signs are counted likewise. A percentage is null where the mean size is within the margin. Agreement between methods doesn't show that they're right.", "quantities": [{"quantity": "the static solution energy from the guest's element, with the removed atom going to its own pure element, in eV", "methods_and_checks": ["The guest's element is taken as Ar gas. Calculated in VASP, in an ideal crystal, at r²SCAN's structures, which began from learned potentials' searches. The other methods are single points. We found no sound measurement for this sort of guest and host, so these values are unchecked."], "members": [{"member": "TiN (N site)", "note": "Its own record lists a doubt.", "r²SCAN": 11.22, "r²SCAN+rVV10": 11.27, "PBEsol": 10.66, "RPBE": 10.47}, {"member": "TiN (Ti site)", "note": "Its own record lists a doubt.", "r²SCAN": 11.24, "r²SCAN+rVV10": 11.22, "PBEsol": 11.61, "RPBE": 11.19}, {"member": "Ti₂N (N site)", "r²SCAN": 11.47, "r²SCAN+rVV10": 11.44, "PBEsol": 10.96, "RPBE": 11.19}, {"member": "Ti₂N (Ti site)", "r²SCAN": 8.21, "r²SCAN+rVV10": 8.13, "PBEsol": 8.08, "RPBE": 8.33}, {"member": "ordered TiAlN₂ (Al site)", "note": "That vacancy isn't a plain one: when alone a host atom takes another element's site, and with the guest a host atom takes another element's site. Its own record lists a doubt.", "r²SCAN": 9.81, "r²SCAN+rVV10": 9.72, "PBEsol": 9.79, "RPBE": 9.58}, {"member": "ordered TiAlN₂ (N site)", "note": "Its own record lists a doubt.", "r²SCAN": 12.39, "r²SCAN+rVV10": 12.39, "PBEsol": 11.46, "RPBE": 11.45}, {"member": "ordered TiAlN₂ (Ti site)", "note": "That vacancy isn't a plain one: when alone a host atom takes another element's site, and with the guest a host atom takes another element's site. Its own record lists a doubt.", "r²SCAN": 11.01, "r²SCAN+rVV10": 10.93, "PBEsol": 11.17, "RPBE": 10.88}, {"member": "ZrN (N site)", "note": "Its own record lists a doubt.", "r²SCAN": 11.72, "r²SCAN+rVV10": 11.7, "PBEsol": 11.1, "RPBE": 11.12}, {"member": "orthorhombic MoN (Mo site)", "note": "Its own record lists a doubt.", "r²SCAN": 8.27, "r²SCAN+rVV10": 8.25, "PBEsol": 8.49, "RPBE": 8.33}, {"member": "orthorhombic MoN (N site)", "note": "Its own record lists a doubt.", "r²SCAN": 10.74, "r²SCAN+rVV10": 10.78, "PBEsol": 10.9, "RPBE": 10.69}, {"member": "HfN (Hf site)", "note": "Its own record lists a doubt.", "r²SCAN": 7.22, "r²SCAN+rVV10": 7.23, "PBEsol": 7.77, "RPBE": 7.3}, {"member": "HfN (N site)", "note": "Its own record lists a doubt.", "r²SCAN": 13.4, "r²SCAN+rVV10": 13.4, "PBEsol": 12.65, "RPBE": 12.74}, {"member": "Ta₂N (N site)", "note": "This crystal has empty places, and in the lowest interstitial at least one of its atoms has left its own site, which may take a high barrier. By the quicker settings, the guest in the undisturbed crystal lies about 0.1 eV higher, and would have a higher solution energy, a stronger binding to vacancies and perhaps a lower barrier, by up to that much. N has 2 kinds of site, and its lowest vacancy found is on the Wyckoff site 2d with or without the guest. That vacancy isn't a plain one: with the guest a host atom leaves its site. Its own record lists a doubt.", "r²SCAN": 13.92, "r²SCAN+rVV10": 13.97, "PBEsol": 13.77, "RPBE": 13.54}, {"member": "Ta₂N (Ta site)", "note": "This crystal has empty places, and in the lowest interstitial at least one of its atoms has left its own site, which may take a high barrier. By the quicker settings, the guest in the undisturbed crystal lies about 0.1 eV higher, and would have a higher solution energy, a stronger binding to vacancies and perhaps a lower barrier, by up to that much. Its own record lists a doubt.", "r²SCAN": 7.9, "r²SCAN+rVV10": 7.82, "PBEsol": 7.78, "RPBE": 8.07}, {"member": "Ta₄N₅ (N site)", "note": "N has 2 kinds of site, and its lowest vacancy found is on the Wyckoff site 8h alone, and on the site 2b with the guest, so the binding energy includes that move.", "r²SCAN": 9.11, "r²SCAN+rVV10": 9.17, "PBEsol": 9.08, "RPBE": 8.92}, {"member": "Ta₄N₅ (Ta site)", "r²SCAN": 9.12, "r²SCAN+rVV10": 9.13, "PBEsol": 9.91, "RPBE": 9.43}, {"member": "ε-TaN (N site)", "note": "Its own record lists a doubt.", "r²SCAN": 14.89, "r²SCAN+rVV10": 14.88, "PBEsol": 14.25, "RPBE": 14.31}, {"member": "ε-TaN (Ta site)", "note": "Ta has 2 kinds of site, and its lowest vacancy found is on the Wyckoff site 2d alone, and on the site 1a with the guest, so the binding energy includes that move. Its own record lists a doubt.", "r²SCAN": 9.23, "r²SCAN+rVV10": 9.16, "PBEsol": 8.69, "RPBE": 8.92}, {"member": "θ-TaN (N site)", "note": "Its own record lists a doubt.", "r²SCAN": 14.46, "r²SCAN+rVV10": 14.43, "PBEsol": 13.72, "RPBE": 14.06}, {"member": "θ-TaN (Ta site)", "note": "Its own record lists a doubt.", "r²SCAN": 10.55, "r²SCAN+rVV10": 10.49, "PBEsol": 10.07, "RPBE": 10.19}, {"member": "NbO-type WN (N site)", "note": "This crystal has empty places, and in the lowest interstitial at least one of its atoms has left its own site, which may take a high barrier. By the quicker settings, the guest in the undisturbed crystal lies about 2.8 eV higher, and would have a higher solution energy, a stronger binding to vacancies and perhaps a lower barrier, by up to that much. Its own record lists a doubt.", "r²SCAN": 8.65, "r²SCAN+rVV10": 8.67, "PBEsol": 8.49, "RPBE": 8.51}, {"member": "NbO-type WN (W site)", "note": "This crystal has empty places, and in the lowest interstitial at least one of its atoms has left its own site, which may take a high barrier. By the quicker settings, the guest in the undisturbed crystal lies about 2.8 eV higher, and would have a higher solution energy, a stronger binding to vacancies and perhaps a lower barrier, by up to that much. That vacancy isn't a plain one: with the guest a host atom leaves its site. Its own record lists a doubt.", "r²SCAN": 7.46, "r²SCAN+rVV10": 7.44, "PBEsol": 7.73, "RPBE": 7.79}], "agreement": {"margin": 0.03, "all methods": {"on_each_member's_sign": {"agree": 22, "disagree": 0}, "on_each_pair's_order": {"agree": 213, "disagree": 15, "too_close_to_tell": 3}}, "r²SCAN+rVV10 against r²SCAN": {"on_each_member's_sign": {"agree": 22, "disagree": 0}, "on_each_pair's_order": {"agree": 227, "disagree": 0, "too_close_to_tell": 4}, "mean_difference": -0.0168, "mean_absolute_difference_as_percent_of_the_mean_size": 0.4, "mean_absolute_difference_in_changes_between_members_as_percent_of_their_mean_size": 2.0}, "PBEsol against r²SCAN": {"on_each_member's_sign": {"agree": 22, "disagree": 0}, "on_each_pair's_order": {"agree": 215, "disagree": 12, "too_close_to_tell": 4}, "mean_difference": -0.175, "mean_absolute_difference_as_percent_of_the_mean_size": 3.8, "mean_absolute_difference_in_changes_between_members_as_percent_of_their_mean_size": 20.3}, "RPBE against r²SCAN": {"on_each_member's_sign": {"agree": 22, "disagree": 0}, "on_each_pair's_order": {"agree": 221, "disagree": 5, "too_close_to_tell": 5}, "mean_difference": -0.226, "mean_absolute_difference_as_percent_of_the_mean_size": 3.1, "mean_absolute_difference_in_changes_between_members_as_percent_of_their_mean_size": 15.0}}}, {"quantity": "the static binding energy of an interstitial guest to the vacancy, positive where they attract, in eV", "methods_and_checks": ["Calculated in VASP, in an ideal crystal, at r²SCAN's structures, which began from learned potentials' searches. The other methods are single points. We found no sound measurement for this sort of guest and host, so these values are unchecked."], "members": [{"member": "TiN (N site)", "note": "Its own record lists a doubt.", "r²SCAN": 6.62, "r²SCAN+rVV10": 6.75, "PBEsol": 6.34, "RPBE": 5.88}, {"member": "TiN (Ti site)", "note": "Its own record lists a doubt.", "r²SCAN": 6.59, "r²SCAN+rVV10": 6.79, "PBEsol": 6.22, "RPBE": 5.84}, {"member": "Ti₂N (N site)", "r²SCAN": 1.11, "r²SCAN+rVV10": 1.1, "PBEsol": 1.41, "RPBE": 1.02}, {"member": "Ti₂N (Ti site)", "r²SCAN": 3.69, "r²SCAN+rVV10": 3.71, "PBEsol": 3.64, "RPBE": 3.59}, {"member": "ordered TiAlN₂ (Al site)", "note": "That vacancy isn't a plain one: when alone a host atom takes another element's site, and with the guest a host atom takes another element's site. Its own record lists a doubt.", "r²SCAN": 5.4, "r²SCAN+rVV10": 5.52, "PBEsol": 4.99, "RPBE": 4.84}, {"member": "ordered TiAlN₂ (N site)", "note": "Its own record lists a doubt.", "r²SCAN": 6.02, "r²SCAN+rVV10": 6.09, "PBEsol": 5.61, "RPBE": 5.31}, {"member": "ordered TiAlN₂ (Ti site)", "note": "That vacancy isn't a plain one: when alone a host atom takes another element's site, and with the guest a host atom takes another element's site. Its own record lists a doubt.", "r²SCAN": 5.44, "r²SCAN+rVV10": 5.57, "PBEsol": 5.04, "RPBE": 4.83}, {"member": "ZrN (N site)", "note": "Its own record lists a doubt.", "r²SCAN": 4.4, "r²SCAN+rVV10": 4.5, "PBEsol": 4.77, "RPBE": 4.17}, {"member": "orthorhombic MoN (Mo site)", "note": "Its own record lists a doubt.", "r²SCAN": 5.4, "r²SCAN+rVV10": 5.58, "PBEsol": 5.51, "RPBE": 5.13}, {"member": "orthorhombic MoN (N site)", "note": "Its own record lists a doubt.", "r²SCAN": 4.08, "r²SCAN+rVV10": 4.22, "PBEsol": 4.03, "RPBE": 3.53}, {"member": "HfN (Hf site)", "note": "Its own record lists a doubt.", "r²SCAN": 8.07, "r²SCAN+rVV10": 8.28, "PBEsol": 8.14, "RPBE": 7.64}, {"member": "HfN (N site)", "note": "Its own record lists a doubt.", "r²SCAN": 3.88, "r²SCAN+rVV10": 4.02, "PBEsol": 4.42, "RPBE": 3.6}, {"member": "Ta₂N (N site)", "note": "This crystal has empty places, and in the lowest interstitial at least one of its atoms has left its own site, which may take a high barrier. By the quicker settings, the guest in the undisturbed crystal lies about 0.1 eV higher, and would have a higher solution energy, a stronger binding to vacancies and perhaps a lower barrier, by up to that much. N has 2 kinds of site, and its lowest vacancy found is on the Wyckoff site 2d with or without the guest. That vacancy isn't a plain one: with the guest a host atom leaves its site. Its own record lists a doubt.", "r²SCAN": 1.23, "r²SCAN+rVV10": 1.2, "PBEsol": 1.22, "RPBE": 1.15}, {"member": "Ta₂N (Ta site)", "note": "This crystal has empty places, and in the lowest interstitial at least one of its atoms has left its own site, which may take a high barrier. By the quicker settings, the guest in the undisturbed crystal lies about 0.1 eV higher, and would have a higher solution energy, a stronger binding to vacancies and perhaps a lower barrier, by up to that much. Its own record lists a doubt.", "r²SCAN": 6.38, "r²SCAN+rVV10": 6.48, "PBEsol": 6.49, "RPBE": 6.24}, {"member": "Ta₄N₅ (N site)", "note": "N has 2 kinds of site, and its lowest vacancy found is on the Wyckoff site 8h alone, and on the site 2b with the guest, so the binding energy includes that move.", "r²SCAN": 1.65, "r²SCAN+rVV10": 1.55, "PBEsol": 1.72, "RPBE": 1.62}, {"member": "Ta₄N₅ (Ta site)", "r²SCAN": 0.77, "r²SCAN+rVV10": 0.77, "PBEsol": 0.97, "RPBE": 0.83}, {"member": "ε-TaN (N site)", "note": "Its own record lists a doubt.", "r²SCAN": 2.14, "r²SCAN+rVV10": 2.14, "PBEsol": 2.04, "RPBE": 1.87}, {"member": "ε-TaN (Ta site)", "note": "Ta has 2 kinds of site, and its lowest vacancy found is on the Wyckoff site 2d alone, and on the site 1a with the guest, so the binding energy includes that move. Its own record lists a doubt.", "r²SCAN": 7.24, "r²SCAN+rVV10": 7.35, "PBEsol": 7.26, "RPBE": 6.85}, {"member": "θ-TaN (N site)", "note": "Its own record lists a doubt.", "r²SCAN": 7.74, "r²SCAN+rVV10": 7.89, "PBEsol": 7.8, "RPBE": 7.02}, {"member": "θ-TaN (Ta site)", "note": "Its own record lists a doubt.", "r²SCAN": 10.19, "r²SCAN+rVV10": 10.37, "PBEsol": 10.1, "RPBE": 9.73}, {"member": "NbO-type WN (N site)", "note": "This crystal has empty places, and in the lowest interstitial at least one of its atoms has left its own site, which may take a high barrier. By the quicker settings, the guest in the undisturbed crystal lies about 2.8 eV higher, and would have a higher solution energy, a stronger binding to vacancies and perhaps a lower barrier, by up to that much. Its own record lists a doubt.", "r²SCAN": 3.58, "r²SCAN+rVV10": 3.62, "PBEsol": 3.63, "RPBE": 3.56}, {"member": "NbO-type WN (W site)", "note": "This crystal has empty places, and in the lowest interstitial at least one of its atoms has left its own site, which may take a high barrier. By the quicker settings, the guest in the undisturbed crystal lies about 2.8 eV higher, and would have a higher solution energy, a stronger binding to vacancies and perhaps a lower barrier, by up to that much. That vacancy isn't a plain one: with the guest a host atom leaves its site. Its own record lists a doubt.", "r²SCAN": 5.79, "r²SCAN+rVV10": 5.85, "PBEsol": 5.7, "RPBE": 5.56}], "agreement": {"margin": 0.03, "all methods": {"on_each_member's_sign": {"agree": 22, "disagree": 0}, "on_each_pair's_order": {"agree": 218, "disagree": 8, "too_close_to_tell": 5}}, "r²SCAN+rVV10 against r²SCAN": {"on_each_member's_sign": {"agree": 22, "disagree": 0}, "on_each_pair's_order": {"agree": 228, "disagree": 0, "too_close_to_tell": 3}, "mean_difference": 0.0882, "mean_absolute_difference_as_percent_of_the_mean_size": 2.1, "mean_absolute_difference_in_changes_between_members_as_percent_of_their_mean_size": 3.3}, "PBEsol against r²SCAN": {"on_each_member's_sign": {"agree": 22, "disagree": 0}, "on_each_pair's_order": {"agree": 222, "disagree": 6, "too_close_to_tell": 3}, "mean_difference": -0.0164, "mean_absolute_difference_as_percent_of_the_mean_size": 3.9, "mean_absolute_difference_in_changes_between_members_as_percent_of_their_mean_size": 9.9}, "RPBE against r²SCAN": {"on_each_member's_sign": {"agree": 22, "disagree": 0}, "on_each_pair's_order": {"agree": 219, "disagree": 6, "too_close_to_tell": 6}, "mean_difference": -0.345, "mean_absolute_difference_as_percent_of_the_mean_size": 7.2, "mean_absolute_difference_in_changes_between_members_as_percent_of_their_mean_size": 10.6}}}]}